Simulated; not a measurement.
{"property": "segregation of a dopant, solute or vacancy to a planar fault", "host": "CdTe", "host_structure": "zinc-blende", "fault": "intrinsic stacking fault on (1 1 1)", "guest": "Ca on a site of Cd, neutral", "series": ["Guests on sites of Cd at the intrinsic stacking fault on (1 1 1) in zinc-blende CdTe"], "definition": "A segregation energy is that of the cell with the guest at a site, less that with it at the reference, 8.1 Å from the fault's middle. A negative one means that the fault binds the guest. The record is for this charge alone, which needn't be the stable one.", "method": "r²SCAN, with plane waves and PAW, in a fixed periodic cell of 120 sites, in which the faults lie 19 Å apart and the guest 16.1 Å from its images. The learned potential PET-MAD, which knows no charge, relaxed 20 starts, with the guest or its neighbours pushed off each site. r²SCAN relaxed every atom, from each ideal site, shaken and without symmetry. The plane waves faded out smoothly about a cutoff of 390 eV, with Gaussian smearing of 0.01 eV, and energies are taken to zero width. The k-mesh was 2×2×1, shifted off Γ. The DFT code's search for lower electronic states ran on each final structure, and included magnetic ones. HSE06 and PBEsol repeated the main sites as single points on r²SCAN's structures, at 300 and 300 eV. The structures were scaled by 0.990 for PBEsol, which brings the pure host to that functional's own volume. There is no spin–orbit coupling, and no vibration or temperature. Neighbours are listed out to 3.46 Å, or to 1.22 times the nearest one's distance if that is more.", "known_errors": "No segregation energy has been checked against a measurement. Wider or longer cells moved ten guests' energies by 0.003 eV (3%) on average, and at most by 0.019. A search with about three times the starts, and harder shakes, changed one of 32 cases drawn at random by over 0.01 eV: an interstitial H, by 0.08. None of those guests had a lone pair.", "segregation_energy_on_the_site_nearest_the_fault's_middle_eV": {"r2SCAN": -0.041, "HSE06": -0.039, "PBEsol": -0.045}, "agreement": "The methods agree on the sign. They span 0.006, or 14% of their mean size.", "sites": [{"height_ang": 0.48, "segregation_energy_eV": {"r2SCAN": -0.041, "HSE06": -0.039, "PBEsol": -0.045}, "r2SCAN": {"without_the_guest": {"stacking": "hexagonal", "neighbours_ang": "4 Te at 2.842", "bader_charge_e": 0.63}, "neighbours_ang": "3 Te at 3.018, 1 Te at 3.032", "move_off_the_site_ang": 0.05, "bader_charge_e": 1.47, "gap_on_a_mesh_that_misses_the_band_edges_eV": 2.15}}, {"height_ang": -3.32, "segregation_energy_eV": {"r2SCAN": -0.02, "HSE06": -0.019, "PBEsol": -0.023}, "r2SCAN": {"without_the_guest": {"stacking": "hexagonal", "neighbours_ang": "4 Te at 2.842", "bader_charge_e": 0.62}, "neighbours_ang": "4 Te at 3.018", "move_off_the_site_ang": 0.0, "bader_charge_e": 1.47, "gap_on_a_mesh_that_misses_the_band_edges_eV": 2.16}}, {"height_ang": 4.27, "segregation_energy_eV": {"r2SCAN": -0.023}, "r2SCAN": {"without_the_guest": {"stacking": "cubic", "neighbours_ang": "4 Te at 2.840", "bader_charge_e": 0.62}, "neighbours_ang": "3 Te at 3.017, 1 Te at 3.033", "move_off_the_site_ang": 0.06, "bader_charge_e": 1.47, "gap_on_a_mesh_that_misses_the_band_edges_eV": 2.15}}, {"height_ang": -7.11, "segregation_energy_eV": {"r2SCAN": 0.004}, "r2SCAN": {"without_the_guest": {"stacking": "cubic", "neighbours_ang": "4 Te at 2.839", "bader_charge_e": 0.62}, "neighbours_ang": "4 Te at 3.016", "move_off_the_site_ang": 0.0, "bader_charge_e": 1.47, "gap_on_a_mesh_that_misses_the_band_edges_eV": 2.17}}, {"height_ang": 8.05, "role": "the reference", "stands_at_eV": 0.0, "r2SCAN": {"without_the_guest": {"stacking": "cubic", "neighbours_ang": "4 Te at 2.839", "bader_charge_e": 0.62}, "neighbours_ang": "4 Te at 3.017", "move_off_the_site_ang": 0.0, "bader_charge_e": 1.47, "gap_on_a_mesh_that_misses_the_band_edges_eV": 2.16}}], "change_in_the_fault's_energy_for_each_percent_of_those_sites_mJ_per_m2": {"about": "It's an estimate for dilute guests spread at random, with no segregation. One part sums the energies on the 3 atomic planes of Cd nearest the fault, and is uncertain by about 0.1, from the reference alone. The other is from the fault's own stress, as each per cent changes the lattice by +0.08%, taken as alike along all axes.", "r2SCAN": -0.6, "its_parts": {"from_the_sites": -0.7, "from_the_lattice": 0.1}}, "relaxation_volume_at_the_reference_from_the_cell's_pressure_r2SCAN_ang3": 16.9, "clean_fault_r2SCAN": {"energy_mJ_per_m2": 9.3, "expansion_along_the_normal_ang": 0.017, "volume_for_each_site_ang3": 35.28}, "perfect_crystal_r2SCAN": {"space_group": "F-43m (216)", "unstrained_cell_to_which_the_indices_refer": {"a_ang": 6.558, "b_ang": 6.558, "c_ang": 6.558, "alpha": 90.0, "beta": 90.0, "gamma": 90.0}, "bulk_modulus_at_fixed_shape_and_sites_GPa": 40, "unstrained_gap_eV": 1.17}, "structures_r2SCAN": {"about": "The atoms are those nearest the guest, in Å from it, with z along the fault's normal.", "cell_ang": [[13.911, -8.031, 0.0], [0.0, 16.063, 0.0], [0.0, 0.0, 18.946]], "at_a_height_of_0.48_ang": ["Ca 0.000 0.000 0.000", "Te -2.477 -1.430 -0.965", "Te 0.000 2.860 -0.964", "Te 2.477 -1.430 -0.964", "Te 0.001 0.000 3.032", "Te 0.001 0.000 -4.658", "Cd -2.356 -1.360 -3.793", "Cd 0.000 2.721 -3.793", "Cd 2.357 -1.360 -3.793", "Cd -4.699 -0.010 0.051", "Cd 2.342 4.075 0.051", "Cd 4.700 -0.010 0.051", "Cd -2.358 -4.065 0.051", "Cd 2.359 -4.065 0.051", "Cd -2.341 4.075 0.051", "Cd -2.337 -1.349 3.882", "Cd 0.000 2.699 3.882", "Cd 2.338 -1.349 3.882"], "at_the_reference": ["Ca 0.000 0.000 0.000", "Te 2.461 1.421 -1.011", "Te 0.000 -2.842 -1.011", "Te -2.461 1.421 -1.012", "Te 0.000 0.000 3.019", "Cd 2.351 4.059 -0.004", "Cd 4.691 0.006 -0.004", "Cd -2.340 -4.066 -0.004", "Cd 2.340 -4.065 -0.004", "Cd -4.691 0.006 -0.004", "Cd -2.351 4.059 -0.004", "Cd -2.345 -1.354 3.838", "Cd 2.345 -1.354 3.838", "Cd 0.000 2.708 3.838", "Cd 2.355 1.360 -3.838", "Cd 0.000 -2.719 -3.838", "Cd -2.355 1.360 -3.838"]}, "run_times": ["r²SCAN relaxation of the perfect crystal, in the DFT code (2 atoms): 9 s on 8 vCPUs (AMD EPYC).", "r²SCAN relaxation of a fault, with single points of it and of the perfect crystal, in the DFT code (10 atoms): 30 s on 16 vCPUs (AMD EPYC).", "a search of a guest's sites and forms on the learned potential PET-MAD (120 atoms): 76 s on 16 vCPUs (AMD EPYC).", "r²SCAN runs of the wide cell without a guest, in the DFT code, 2 runs (120 atoms): 23 to 125 s each on 16 vCPUs (AMD EPYC).", "r²SCAN relaxation and single point of a guest at one site, in the DFT code, 5 runs (120 atoms): 258 to 789 s each on 16 vCPUs (Intel Xeon).", "HSE06 single points on r²SCAN's structures, in the DFT code (120 atoms): 65 s on one H100.", "PBEsol search for the perfect crystal's volume, in the DFT code (2 atoms): 4 s on 8 vCPUs (AMD EPYC).", "PBEsol single points on r²SCAN's structures, in the DFT code, 3 runs (120 atoms): 72 to 154 s each on 16 vCPUs (AMD EPYC, AMD EPYC 9755, Intel Xeon 6975P-C)."]}